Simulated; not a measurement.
{"formula": "Ba5Sb3F", "space_group": "I4/mcm", "property": "Raman spectrum", "method": {"name": "harmonic modes at Γ, from force constants by displacements in r²SCAN+rVV10, and Born charges and Raman tensors by perturbation theory in r²SCAN, with Placzek's formula for a powder's areas at 532 nm and 300 K, off resonance", "program": "The DFT code, with our own scripts for the modes, their symmetries and their areas", "known_error": "In our tests on 40 insulators, half of 110 measured Raman lines were met within 1.4%, and nine in ten within 7%; the line of largest area was the one that is measured strongest in 8 of 10 crystals (whose spectra we took from memory), and no efficiency was set against a measured one."}, "notes": ["Strongest means of largest area. Widths aren't calculated, and a narrow line may stand taller.", "Only a few kinds of bond are examined in naming a mode's motion, so it may also stretch others.", "The values leave out spin–orbit coupling.", "The remaining notes are on the crystal's structure and ground state.", "Without spin–orbit coupling, a narrow gap in r²SCAN+rVV10 of a compound of Sb, Te, Hg or Tl can be too wide as well as too narrow.", "With spin–orbit coupling a gap in r²SCAN+rVV10 is usually too narrow, so it needn't be nearer the real one than the gap without."], "caution": "Some of these results are doubtful; see the notes after them.", "values": {"lines_allowed_by_symmetry": 15, "strongest_line_cm-1": 143, "strongest_line_percent_of_area": 31, "strongest_line_efficiency_1e-9_per_cm_per_sr": 6300, "total_efficiency_1e-9_per_cm_per_sr": 20000, "lines": [{"frequency_cm-1": 41, "symmetry": "Eg", "area_percent_of_strongest": null, "kinetic_energy_and_motion": "Ba 66%, Sb 31%"}, {"frequency_cm-1": 52, "symmetry": "B1g", "area_percent_of_strongest": 27, "kinetic_energy_and_motion": "Ba 96%"}, {"frequency_cm-1": 54, "symmetry": "Eg", "area_percent_of_strongest": 42, "kinetic_energy_and_motion": "Ba 74%, Sb 26%"}, {"frequency_cm-1": 63, "symmetry": "Eg", "area_percent_of_strongest": 2, "kinetic_energy_and_motion": "Sb 62%, Ba 35%"}, {"frequency_cm-1": 67, "symmetry": "B2g", "area_percent_of_strongest": 26, "kinetic_energy_and_motion": "Ba 76%, Sb 21%"}, {"frequency_cm-1": 70, "symmetry": "Eg", "area_percent_of_strongest": 3, "kinetic_energy_and_motion": "Ba 78%, Sb 22%"}, {"frequency_cm-1": 81, "symmetry": "A1g", "area_percent_of_strongest": 97, "kinetic_energy_and_motion": "Ba 78%, Sb 22%"}, {"frequency_cm-1": 87, "symmetry": "B1g", "area_percent_of_strongest": "<1", "kinetic_energy_and_motion": "Sb 96%"}, {"frequency_cm-1": 101, "symmetry": "B2g", "area_percent_of_strongest": "<1", "kinetic_energy_and_motion": "Ba 95%"}, {"frequency_cm-1": 111, "symmetry": "A1g", "area_percent_of_strongest": 8, "kinetic_energy_and_motion": "Sb 58%, Ba 42%"}, {"frequency_cm-1": 112, "symmetry": "Eg", "area_percent_of_strongest": "<1", "kinetic_energy_and_motion": "Sb 58%, Ba 41%"}, {"frequency_cm-1": 129, "symmetry": "B2g", "area_percent_of_strongest": 7, "kinetic_energy_and_motion": "Sb 75%, Ba 25%"}, {"frequency_cm-1": 143, "symmetry": "A1g", "area_percent_of_strongest": 100, "kinetic_energy_and_motion": "Ba 80%, Sb 20%"}, {"frequency_cm-1": 214, "symmetry": "Eg", "area_percent_of_strongest": 5, "kinetic_energy_and_motion": "F 93%; stretches Ba–F"}, {"frequency_cm-1": 244, "symmetry": "B2g", "area_percent_of_strongest": "<1", "kinetic_energy_and_motion": "F 95%; stretches Ba–F"}], "optical_modes_by_where_symmetry_allows_them": {"Raman": "3A1g + 2B1g + 4B2g + 6Eg", "infrared": "5A2u + 8Eu", "neither Raman nor infrared": "2A1u + 3A2g + 3B1u + B2u"}, "mean_electronic_permittivity": 8.88}, "structure": {"cell": {"a": 9.401, "c": 15.391}, "sites": [["Ba", "4c", 0, 0, 0], ["Ba", "16l", 0.1532, 0.6532, 0.1426], ["Sb", "4a", 0, 0, 0.25], ["Sb", "8h", 0.3488, 0.8488, 0], ["F", "4b", 0, 0.5, 0.25]], "relaxed_in": "r²SCAN+rVV10", "starting_structure": "a guess, made by putting other elements into another crystal's structure, and relaxing or resizing it with learned potentials"}, "ground_state": {"method": "r²SCAN+rVV10", "program": "dft", "energy_above_hull_meV_per_atom": 0, "magnetic_order": "none"}, "notes_on_the_results": {"notes": ["Its lines under 50 cm⁻¹ aren't counted among the strongest, in the shares or in the efficiencies. They lie close to the laser's own line, and their areas go nearly as the inverse square of an unsure frequency. As calculated, and in percent of the strongest line above 50 cm⁻¹, the area is under 1 at 41 cm⁻¹.", "The line at 81 cm⁻¹ is 97% as strong as the strongest, so a small error could make them change places.", "In the vibration at 143 cm⁻¹, with the largest move of an atom taken as 0.1 Å, the first-order changes of length include +0.10 Å for Ba–F (2.62 Å long) and −0.16 to +0.04 Å for Ba–Sb (3.40 to 3.93 Å long, and changing most at 3.40).", "For the three strongest lines above 50 cm⁻¹, the sites with at least 15% of the kinetic energy are: Ba2 (80%) and Sb2 (20%) in the A1g line at 143 cm⁻¹; Ba2 (78%) and Sb2 (22%) in the A1g line at 81 cm⁻¹; Ba2 (74%) and Sb1 (20%) in the Eg line at 54 cm⁻¹. An element's sites are numbered in the structure's order.", "With a least direct gap of only 1.01 eV in r²SCAN+rVV10, the Raman strengths are rough, and in our test a gap of 1.2 eV gave ZnO the wrong strongest line. They grow fast as a gap narrows, so any error in the gap shows in them, and a laser of 2.33 eV that is near the real gap, or above it, gives other strengths, by resonance.", "In its harmonic spectrum, by frozen waves, a mode at Γ or on the zone's boundary is too soft, beside the calculation's noise, to be sure of its frequency or that it's real."]}, "run_times": {"this_property": ["r²SCAN+rVV10 finite-difference Γ-point phonons with their ground state (18 atoms, 32 k-points): 3.4 min on 16 vCPUs (Intel Xeon).", "r²SCAN DFPT permittivity and Born charges with their ground state (18 atoms, 32 k-points, further k-points of its own for the field's response): 95 s on 16 vCPUs (AMD EPYC).", "r²SCAN DFPT Raman tensors and χ⁽²⁾ with their ground state (18 atoms, 3×3×3 k-mesh, 5×5×5 k-mesh for the density and further k-points of its own for the field's response): 23 min on 16 vCPUs (Intel Xeon).", "Together these used 7.4 vCPU-hours."]}}